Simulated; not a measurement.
{"reaction": "Ta((CH3)3CN)(N(CH3)2)3 + Si2H6 → Ta(SiH3NC(CH3)3)(N(CH3)2)3(SiH3)", "what": "Addition in the gas: the Si–SiH3 bond of Si2H6 adds across Ta=(CH3)3CN, with SiH3 going to Ta.", "abbreviations": {"(CH3)3CN": "tert-butylimido, bound by N"}, "about": "One reaction of two uncharged molecules in the gas. The first is a precursor for atomic layer or chemical vapour deposition, a fragment of one or the product of its earlier exchanges, and the other a co-reactant, etchant, by-product or radical that it may meet. Such reactions run where doses overlap, and are only analogues of those on a surface. The reaction was listed by rule, so the same pair may react faster in another way, and its molecules may never have been made. Each is taken as a monomer, though some, such as BH3 and many of Al's, dimerise. Formulas show which atoms are joined, and no multiple bonds.", "method": {"program": "PySCF 2.15.1, in Gaussian basis sets with density fitting. Elements beyond Kr have scalar-relativistic core potentials, and lighter ones no relativity.", "search": "The learned potential OrbMol-v2 searched each molecule's shapes, conformers and spins. It sought the path from random guesses with the bonds half made, and by drawing the free molecules together, and followed each saddle down on both sides. Isomers of one complex are taken to interconvert freely.", "structures": "The lowest few forms of each molecule and the lowest path's saddles were relaxed in ωB97X-D3(BJ), in def2-TZVP with def2-SVP on C and H. So were that path's intermediates, and the reactants' complex and the deepest one where the potential binds them by over 34 kJ/mol, in one whole spin. That functional also gave the harmonic vibrations (by finite differences), the dipoles, the Mayer bond orders and the Hirshfeld charges, whose free atoms are spherical, spin-restricted Hartree–Fock ones.", "energies": "Single points on those structures in def2-TZVPD, with no counterpoise correction. ωB97M-V is the main method, and each molecule has the spin that is lowest in it. Open shells are unrestricted, and so is a singlet saddle, pair's complex or molecule with a partly filled d shell, where ωB97X-D3(BJ) finds that lower. Those states were tested for stability only in that functional, from which the others start. The d⁰ molecules of Cr, Ru and Os were tested too, unless a doubt says otherwise, but are taken as open shells only where all four functionals prefer that by 8 kJ/mol or more, since exact exchange favours it. Other singlet molecules are restricted and untested. r²SCAN has no exact exchange, and usually puts barriers too low. Spin–orbit coupling is left out, but for the levels of free O, OH and halogen atoms, which are from separate first-order PBE0 runs in our DFT code.", "thermal_terms": "Ideal gases at 1 bar, of rigid rotors with unscaled harmonic vibrations, each in one conformer. The entropy of modes under about 100 cm⁻¹ is damped by Grimme's formula. All the methods share these terms.", "rates": "Transition-state theory from the free reactants over each saddle, with Eckart's tunnelling. That is in series with their meeting, as hard spheres 5 Å across, and with the products' parting, by detailed balance with such a meeting (or for a single product, with its falling apart at kT/h). They're forward rates, in the limit of high pressure, with any complex in a steady state. An error of 10 kJ/mol changes one eightfold at 300 °C. The shared entropies' error can be tenfold too, and isn't in the spread."}, "known_errors": ["Against measurements on small molecules, ωB97M-V missed three of our five marks. Its reaction enthalpies are off by 7 kJ/mol on average (8%) in 27 cases with no transition metal, which passed, and by 20 (24%) in 14 with one, which missed. Its 16 rates of abstraction are off threefold on average, which passed. Its 12 other rates are off twentyfold, and their changes between like cases by 106%, which missed. The worst are its only two of transition metals: Ti(NMe2)4 with NH3 is ten million times too slow, for no known reason, and Fe(CO)4 with H2, which changes spin, 20,000 times too fast. Its 20 activation energies are off by 7 kJ/mol (42%), which missed. In that order CCSD(T), which lacks that Ti case, is off by 6%, 16%, elevenfold, eightfold and 21%. Four more cases have no calculated rate. Nearly all the rates are of silanes and germanes, and none is of Mo, W, Ru, Rh or Ir, nor of an exchange between centres, a silylation, an addition to an oxo or a transfer of O.", "In 47 random cases with a rate, most of them small, a separate search from other random starts gave one over ten times higher in 1 (2%), by 300,000 times, and over ten times lower in 2.", "DFT refines only the potential's lowest saddle for a stage, unless that fails. "], "molecules": {"Ta((CH3)3CN)(N(CH3)2)3": {"spin": "singlet", "charges_e": ["Ta +0.67"], "dipole_D": 1.52, "symmetry_number": 3}, "Si2H6": {"spin": "singlet", "reacting_bonds": ["Si–Si 2.33 Å, order 0.95"], "charges_e": ["Si +0.20"], "dipole_D": 0.0, "symmetry_number": 6}, "Ta(SiH3NC(CH3)3)(N(CH3)2)3(SiH3)": {"spin": "singlet", "reacting_bonds": ["Ta–Si 2.63 Å, order 1.00", "Si–N 1.72 Å, order 1.05"], "charges_e": ["Ta +0.60", "Si +0.31"], "dipole_D": 2.22, "symmetry_number": 1}}, "the_parted_bond_in_the_product": "Si–Si 5.57 Å, order 0.00", "reaction_enthalpy_at_298_K_kJ_mol": {"ωB97M-V": -28.7, "PW6B95-D3(BJ)": -30.0, "PBE0-D3(BJ)": -19.2, "r²SCAN-D4": -17.3, "range": "12.7 kJ/mol, 53% of their mean size", "signs": "agree"}, "of_which_zero_point_kJ_mol": 14.7, "reaction_entropy_at_298_K_J_mol_K": -198.5, "ωB97M-V_reaction_free_energy_at_1_bar_kJ_mol": {"100 °C": 45.1, "200 °C": 64.4, "300 °C": 83.4, "400 °C": 102.2}, "paths": [{"whole_spin": "singlet", "tries": 224, "path": "The lowest found. A lower one may exist.", "stages": [{"saddle_between": "the reactants' complex and the product, by descents in DFT", "imaginary_mode_cm-1": "238i", "enthalpy_over_the_free_reactants_at_298_K_kJ_mol": {"ωB97M-V": 118.9, "PW6B95-D3(BJ)": 97.6, "PBE0-D3(BJ)": 110.8, "r²SCAN-D4": 115.8, "range": "21.3 kJ/mol, 19% of their mean size", "signs": "agree"}, "of_which_zero_point_kJ_mol": 11.4, "entropy_at_298_K_J_mol_K": -203.1, "parting": ["Si–Si 2.47 Å, order 0.79"], "forming": ["Ta–Si 2.95 Å, order 0.23", "Si–N 1.89 Å, order 0.66"], "other_bonds_between_the_two": ["Ta–Si 2.82 Å, order 0.28", "Ta–H 2.34 Å, order 0.23", "Ta–H 2.18 Å, order 0.23"], "charge_on_the_first_reactants_atoms_e": 0.21, "structure_Å": "Ta 0.00 0.00 0.00; C -0.36 2.68 -3.43; H 0.66 3.09 -3.46; H -0.78 2.76 -4.45; H -0.97 3.31 -2.77; C -0.37 1.22 -2.96; C 0.52 0.38 -3.88; H 0.52 -0.68 -3.56; H 1.56 0.74 -3.85; H 0.16 0.42 -4.92; C -1.81 0.70 -3.01; H -2.45 1.26 -2.31; H -2.23 0.81 -4.03; H -1.86 -0.36 -2.74; N 0.13 1.11 -1.58; C 2.55 -1.17 -1.31; H 2.47 -0.23 -1.87; H 2.54 -2.01 -2.02; H 3.52 -1.18 -0.79; N 1.46 -1.28 -0.35; C 1.55 -2.47 0.47; H 1.46 -3.38 -0.15; H 2.52 -2.52 1.00; H 0.75 -2.48 1.22; C -2.71 -1.27 0.61; H -3.61 -1.14 -0.01; H -2.69 -0.46 1.35; H -2.81 -2.23 1.16; N -1.50 -1.26 -0.20; C -1.49 -2.37 -1.14; H -1.52 -3.34 -0.61; H -0.58 -2.34 -1.76; H -2.36 -2.33 -1.82; C -0.59 0.70 3.03; H -0.57 0.03 3.91; H -0.31 1.71 3.38; H -1.62 0.75 2.66; N 0.32 0.21 2.01; C 1.68 0.17 2.54; H 1.72 -0.45 3.46; H 2.03 1.19 2.82; H 2.39 -0.24 1.82; Si 1.20 2.44 -0.77; H 2.17 2.36 -1.93; H 1.79 1.48 0.25; H 1.67 3.79 -0.28; Si -0.98 2.76 0.34; H -1.31 3.41 1.64; H -1.61 1.36 0.54; H -1.98 3.29 -0.64"}]}], "rates": {"°C": [100, 200, 300, 400], "log10_rate_constant_cm3_per_molecule_and_s": {"ωB97M-V": [-33.6, -29.8, -27.4, -25.6], "PW6B95-D3(BJ)": [-30.6, -27.5, -25.4, -23.9], "PBE0-D3(BJ)": [-32.5, -28.9, -26.6, -24.9], "r²SCAN-D4": [-33.2, -29.5, -27.1, -25.3], "range": [3.0, 2.3, 2.0, 1.7]}, "ωB97M-V_log10_chance_per_collision": [-24.1, -20.4, -17.9, -16.2], "ωB97M-V_limited_at_300_°C_by": "a saddle", "ωB97M-V_tunnelling_factor_at_the_highest_saddle": [1.0, 1.0, 1.0, 1.0]}, "doubts": ["A single product has to lose its energy in collisions, so at a reactor's low pressure the rate can be far lower, or the product may fall apart in another way.", "Some of these results are doubtful; see the notes after them."], "notes_on_the_results": {"doubts": ["DFT didn't confirm the potential's lowest saddle for a stage of the singlet path, so the one given is from its next, which was up to 39 kJ/mol higher."]}, "run_times": ["search over shapes, conformers and spins, with the learned potential OrbMol-v2, 2 runs (42 to 50 atoms): 234 to 514 s each on 16 vCPUs (AMD EPYC).", "ωB97X-D3(BJ) relaxations and vibrations, and single points in four functionals, in PySCF, 2 runs (42 to 50 atoms): 6,239 to 16,787 s each on 32 vCPUs (AMD EPYC, Intel Xeon).", "search over shapes, conformers and spins, with the learned potential OrbMol-v2 (8 atoms): 16 s on 4 vCPUs (Intel Xeon).", "ωB97X-D3(BJ) relaxations and vibrations, and single points in four functionals, in PySCF (8 atoms): 60 s on 4 vCPUs (AMD EPYC).", "search for a reaction's path, with the learned potential OrbMol-v2 (50 atoms): 4,309 s on 16 vCPUs (AMD EPYC).", "ωB97X-D3(BJ) saddle search and vibrations, and single points in four functionals, in PySCF (50 atoms): 52,810 s on 32 vCPUs (AMD EPYC).", "ωB97X-D3(BJ) descents from a saddle, in PySCF (50 atoms): 13,704 s on 32 vCPUs (AMD EPYC).", "search for a reaction's path, with the learned potential OrbMol-v2 (50 atoms): 3,779 s on 32 vCPUs (AMD EPYC)."]}